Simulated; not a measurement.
{"formula": "BaPd2Au", "space_group": "R-3m", "property": "Bader charges", "method": {"name": "r²SCAN, with Bader's analysis of the density", "program": "our DFT code", "known_error": "In our tests on over 100 crystals, our DFT code's and VASP's mean charges of an element differed by 0.01 e in the median, and by about 0.3 e at most, in perchlorates, where our DFT code's match a calculation with all the electrons."}, "notes": ["Sites are numbered by element in the order of the structure's list, and are given only where an element's atoms differ by 0.05 e or more.", "A Bader charge is not an oxidation state: in a salt it's usually smaller, and in an alloy it also counts how the atoms share the space.", "Our own script averages the atoms' charges, and gives any maximum of the density on a bond between two like atoms of a non-metal or metalloid to those atoms.", "Electrons between the atoms, as in an electride, count as an atom's unless the density has a maximum there.", "The values leave out spin–orbit coupling."], "structure": {"cell": {"a": 5.714, "c": 27.1}, "sites": [["Ba", "3a", 0, 0, 0], ["Ba", "6c", 0, 0, 0.1371], ["Pd", "18h", 0.166, 0.834, 0.2506], ["Au", "3b", 0, 0, 0.5], ["Au", "6c", 0, 0, 0.3327]], "relaxed_in": "r²SCAN", "starting_structure": "a guess, made by putting other elements into another crystal's structure, and relaxing or resizing it with learned potentials"}, "values": {"mean_charges_e": {"Ba": 1.26, "Pd": -0.39, "Au": -0.48}, "charges_of_unlike_sites_e": {"Ba1": 1.35, "Ba2": 1.21, "Au1": -0.63, "Au2": -0.41}, "mean_basin_volumes_Å3": {"Ba": 23.7, "Pd": 19.9, "Au": 21.7}}, "ground_state": {"method": "r²SCAN", "program": "our DFT code", "energy_above_hull_meV_per_atom": 0, "magnetic_order": "none"}, "run_times": {"this_property": ["Our DFT code, r²SCAN single point with Bader charges (12 atoms, 392 k-points): 39 s on 4 vCPUs (AMD EPYC)."]}}